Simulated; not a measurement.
{"subject": "Diffusion of Si in place of Cu, with one Cu vacancy, along the (101)[010] symmetric tilt boundary of CuAl2 (θ phase)", "series": ["Vacancies, alone or with a guest, diffusing along the (101)[010] symmetric tilt boundary of CuAl2 (θ phase), in which the moving element changes", "Diffusion of Si in place of Cu, with one Cu vacancy, along grain boundaries of CuAl2 (θ phase), in which the boundary changes"], "method": "Plane-wave PAW r²SCAN, at a cutoff of 450 eV, with no spin–orbit coupling, zero-point energy, tunnelling or entropy. The periodic cell has 168 sites and one defect, 9.8 Å from its images. Its size is fixed, as are the atoms at its second boundary, 13.3 Å away. The perfect crystal's cell has 96 sites, and meshes that are about as dense. A learned potential proposed the defect's forms and the hops between them, some of several atoms at once, within about 4.5 Å of the boundary. An optimiser of ours then relaxed on r²SCAN's forces the forms that might be lowest, and the forms and saddles of the lowest routes, aiming at 0.03 eV/Å, on 4 k-points and with a Gaussian smearing of 0.25 eV. Those runs had no spin. Hops in which atoms pass from site to site in a ring round the cell, or that take an antisite about half its width from the rest of the defect, were left out. Each relaxed hop was traced from end to end, in steps that move no atom by more than about 1 Å, so a short one may have no points but its ends and its top. No frequencies were calculated. Each energy is a single point on 23 k-points, with a search for lower electronic states, extrapolated from a smearing of 0.15 eV. There the program solves a few k-points and interpolates to the rest, and the search's trials take a coarser mesh. The other methods are such single points on r²SCAN's deciding structures, on 23 k-points, scaled to their own volume of CuAl2: PBEsol (360 eV, lengths × 1.0011) and RPBE (360 eV, lengths × 1.0199). Lengths, charges and moments are r²SCAN's. A route is a chain of hops that carries Si on without end, at least partly along the named direction, and its migration barrier is its highest point over that defect's lowest form. A guest and its vacancy or extra atom travel together, within about half the cell's width, so routes on which they part are left out. Of the host's atoms only Cu was sent from site to site, so forms and routes with antisites weren't sought, though any that turned up count. They could raise or lower the barrier. Each migration barrier counts from the lowest state in its own cell, so where the boundary binds the mover it can have a higher one than the crystal and still carry more.", "known_errors": "In random cases without a gap, a second search, twice as hard and on another potential, changed the easiest direction's value by 0.03 eV on average (2% of the mean value), and by over 0.1 eV in 4 of 32, and the other direction's by 0.02 eV on average (1% of the mean value), and by over 0.1 eV in 3 of 32. In tests, mostly of metals' grain boundaries, a new search in a cell of about twice the area changed the easiest direction's value by 0.15 eV on average (8% of the mean value), and by over 0.1 eV in 7 of 12, and the other direction's by 0.13 eV on average (6% of the mean value), and by over 0.1 eV in 3 of 11. One ordered boundary or interface at 0 K isn't a real one, which is more disordered and has many routes. ", "lab_check": "Too few measurements could be compared to pass or fail our migration barriers in conducting compounds. The mean error of r²SCAN was 1.56 eV for 3 loosely measured activation energies of guests in films of TiN (205% of their size, with all of ours too high). Such measurements disagree widely, and a film may have open gaps between its grains.", "clean_boundary": {"method": "r²SCAN", "crystal": "θ phase", "disorientation_deg": 77.37, "energy_J_m2": 0.232, "excess_volume_A": 0.16, "work_of_separation_J_m2": 2.21, "roomiest_hole_radius_A": 1.97, "roomiest_hole_radius_in_the_bulk_A": 1.85, "repeat_in_coincidence_cells": 1, "found_by": "A search of 2,770 trials on interatomic potentials, ranked by the learned PET-MAD, varied the grains' slide, the boundary's number of atoms and its repeat, at the crystal's composition. r²SCAN relaxed the lowest candidates, and this is the lowest of those that ended soundly, or the simplest that ties with it. Another form lies within 3% of its energy."}, "doubts": ["At the boundary a lone Cu vacancy's lowest route passes through antisites in r²SCAN. Those weren't sought systematically beside the guest, so the guest's barrier may be too high, and its values don't compare with that vacancy's.", "Some of these results are doubtful; see the notes after them."], "in_the_perfect_crystal": [{"defect": "Si in place of Cu, with one Cu vacancy", "searched": {"PET-MAD": {"starts": 111, "forms": 41, "paths": 171}, "r²SCAN": {"forms": 6, "paths": 5, "further_tops_looked_at": 1}}, "forms": [{"form": "A", "Si": {"neighbours_A": {"Cu": [2.41], "Al": [2.57, 2.57, 2.57, 2.57, 2.7, 2.7, 2.7, 2.7]}, "next_atom_beyond_those_A": 4.1, "Voronoi_volume_A3": 14.6, "from_the_nearest_Cu_site_A": 0.12, "Bader_charge_e": -2.33}, "emptiest_Cu_site_before_it_was_emptied": {"neighbours_A": {"Cu": [2.4, 2.4], "Al": [2.56, 2.56, 2.56, 2.56, 2.56, 2.56, 2.56, 2.56]}, "next_atom_beyond_those_A": 4.24, "Voronoi_volume_A3": 12.1}, "nearest_atom_to_that_site_now_A": 2.28, "Si_to_that_A": 2.28, "over_the_lowest_form_eV": {"r²SCAN": 0.0}}, {"form": "B", "Si": {"neighbours_A": {"Cu": [2.35, 2.35], "Al": [2.64, 2.64, 2.64, 2.65, 2.65, 2.65, 2.65, 2.65]}, "next_atom_beyond_those_A": 4.22, "Voronoi_volume_A3": 13.0, "from_the_nearest_Cu_site_A": 0.02, "Bader_charge_e": -2.09}, "emptiest_Cu_site_before_it_was_emptied": {"neighbours_A": {"Cu": [2.4, 2.4], "Al": [2.56, 2.56, 2.56, 2.56, 2.56, 2.56, 2.56, 2.56]}, "next_atom_beyond_those_A": 4.24, "Voronoi_volume_A3": 12.1}, "nearest_atom_to_that_site_now_A": 2.35, "Si_to_that_A": 4.23, "over_the_lowest_form_eV": {"r²SCAN": 0.07}}, {"form": "C", "Si": {"neighbours_A": {"Cu": [2.37, 2.64], "Al": [2.57, 2.61, 2.73, 2.8, 3.02, 3.04, 3.04]}, "next_atom_beyond_those_A": 3.13, "Voronoi_volume_A3": 16.1, "from_the_nearest_Cu_site_A": 2.42, "Bader_charge_e": -1.14}, "antisites": ["Al on Cu, 4.2 Å from the empty site", "Si on Al, 2.6 Å from the empty site"], "element_of_the_empty_site": "Cu", "emptiest_Cu_site_before_it_was_emptied": {"neighbours_A": {"Cu": [2.4, 2.4], "Al": [2.56, 2.56, 2.56, 2.56, 2.56, 2.56, 2.56, 2.56]}, "next_atom_beyond_those_A": 4.24, "Voronoi_volume_A3": 12.1}, "nearest_atom_to_that_site_now_A": 0.08, "Si_to_that_A": 2.69, "host_atoms_well_off_their_sites": 1, "over_the_lowest_form_eV": {"r²SCAN": 0.3}}, {"form": "D", "Si": {"neighbours_A": {"Cu": [2.4, 2.65], "Al": [2.58, 2.62, 2.67, 2.86, 2.99, 3.04, 3.09]}, "next_atom_beyond_those_A": 3.12, "Voronoi_volume_A3": 16.3, "from_the_nearest_Cu_site_A": 2.31, "Bader_charge_e": -1.13}, "antisites": ["Al on Cu, 4.9 Å from the empty site", "Si on Al, 2.6 Å from the empty site"], "element_of_the_empty_site": "Cu", "emptiest_Cu_site_before_it_was_emptied": {"neighbours_A": {"Cu": [2.4, 2.4], "Al": [2.56, 2.56, 2.56, 2.56, 2.56, 2.56, 2.56, 2.56]}, "next_atom_beyond_those_A": 4.24, "Voronoi_volume_A3": 12.1}, "nearest_atom_to_that_site_now_A": 0.14, "Si_to_that_A": 2.79, "host_atoms_well_off_their_sites": 1, "over_the_lowest_form_eV": {"r²SCAN": 0.35}}, {"form": "E", "Si": {"neighbours_A": {"Cu": [2.33, 2.38], "Al": [2.6, 2.6, 2.63, 2.64, 2.66, 2.67, 2.68]}, "next_atom_beyond_those_A": 4.17, "Voronoi_volume_A3": 14.9, "from_the_nearest_Cu_site_A": 0.09}, "antisites": ["Al on Cu, 2.6 Å from the empty site"], "element_of_the_empty_site": "Al", "emptiest_Cu_site_before_it_was_emptied": {"neighbours_A": {"Cu": [2.4, 2.4], "Al": [2.56, 2.56, 2.56, 2.56, 2.56, 2.56, 2.56, 2.56]}, "next_atom_beyond_those_A": 4.24, "Voronoi_volume_A3": 12.1}, "nearest_atom_to_that_site_now_A": 0.25, "Si_to_that_A": 4.79, "host_atoms_well_off_their_sites": 1, "over_the_lowest_form_eV": {"r²SCAN": 0.53}}], "main_hops": [{"hop": 1, "between_forms": ["B", "one that isn't listed"], "atoms_that_move_A": [["Cu", 2.3]], "Cu_at_the_top": {"neighbours_A": {"Al": [2.39, 2.4, 2.41, 2.42]}, "next_atom_beyond_those_A": 3.04, "Voronoi_volume_A3": 15.6}, "top_over_the_lowest_form_eV": {"r²SCAN": 0.97}}, {"hop": 2, "between_forms": ["E", "D"], "atoms_that_move_A": [["Si", 2.23]], "Si_at_the_top": {"neighbours_A": {"Cu": [2.31, 2.71], "Al": [2.48, 2.5, 2.63, 2.72]}, "next_atom_beyond_those_A": 3.26, "Voronoi_volume_A3": 17.4}, "top_over_its_two_ends_eV": {"r²SCAN": [0.48, 0.66]}, "top_over_the_lowest_form_eV": {"r²SCAN": 1.01}}, {"hop": 3, "between_forms": ["D", "C"], "atoms_that_move_A": [["Cu", 2.23]], "Cu_at_the_top": {"neighbours_A": {"Si": [2.31], "Al": [2.41, 2.43, 2.43]}, "next_atom_beyond_those_A": 2.87, "Voronoi_volume_A3": 15.4, "Bader_charge_e": -1.31}, "top_over_its_two_ends_eV": {"r²SCAN": [0.71, 0.76]}, "top_over_the_lowest_form_eV": {"r²SCAN": 1.06}}], "lowest_route_in_any_direction": {"hops_in_a_repeat": 10, "repeat_A": 4.8, "highest_hop": 3, "migration_barrier_eV": {"r²SCAN": 1.06, "PBEsol": 1.03, "RPBE": 0.89}}}], "at_the_boundary": [{"defect": "Si in place of Cu, with one Cu vacancy", "searched": {"PET-MAD": {"starts": 383, "forms": 256, "paths": 515}, "r²SCAN": {"forms": 12, "paths": 9, "further_tops_looked_at": 8}}, "forms": [{"form": "A", "Si": {"height_A": 3.69, "neighbours_A": {"Cu": [2.42], "Al": [2.56, 2.58, 2.59, 2.63, 2.67, 2.71, 2.72, 2.75]}, "next_atom_beyond_those_A": 3.63, "Voronoi_volume_A3": 14.9, "from_the_nearest_Cu_site_A": 0.14}, "emptiest_Cu_site_before_it_was_emptied": {"height_A": 1.96, "neighbours_A": {"Al": [2.4, 2.5, 2.53, 2.56, 2.58, 2.59, 2.66, 2.72], "Cu": [2.41, 2.49]}, "next_atom_beyond_those_A": 3.91, "Voronoi_volume_A3": 12.4}, "nearest_atom_to_that_site_now_A": 2.15, "Si_to_that_A": 2.27, "over_the_lowest_form_eV": {"r²SCAN": 0.0}}, {"form": "B", "Si": {"height_A": 1.93, "neighbours_A": {"Cu": [2.36, 2.43], "Al": [2.49, 2.58, 2.6, 2.67, 2.68, 2.73, 2.82, 2.96]}, "next_atom_beyond_those_A": 3.9, "Voronoi_volume_A3": 13.9, "from_the_nearest_Cu_site_A": 0.11}, "emptiest_Cu_site_before_it_was_emptied": {"height_A": 1.96, "neighbours_A": {"Al": [2.4, 2.5, 2.53, 2.56, 2.58, 2.59, 2.66, 2.72], "Cu": [2.41, 2.49]}, "next_atom_beyond_those_A": 3.91, "Voronoi_volume_A3": 12.4}, "nearest_atom_to_that_site_now_A": 2.2, "Si_to_that_A": 4.95, "over_the_lowest_form_eV": {"r²SCAN": 0.26}}, {"form": "C", "Si": {"height_A": 1.69, "neighbours_A": {"Cu": [2.39, 2.52], "Al": [2.5, 2.53, 2.57, 2.64, 2.83, 2.87]}, "next_atom_beyond_those_A": 3.45, "Voronoi_volume_A3": 15.7, "from_the_nearest_Cu_site_A": 2.21}, "emptiest_Cu_site_before_it_was_emptied": {"height_A": 1.96, "neighbours_A": {"Al": [2.4, 2.5, 2.53, 2.56, 2.58, 2.59, 2.66, 2.72], "Cu": [2.41, 2.49]}, "next_atom_beyond_those_A": 3.91, "Voronoi_volume_A3": 12.4}, "nearest_atom_to_that_site_now_A": 2.1, "Si_to_that_A": 2.71, "host_atoms_well_off_their_sites": 1, "over_the_lowest_form_eV": {"r²SCAN": 1.01}}], "main_hops": [{"hop": 1, "between_forms": ["one that isn't listed", "one that isn't listed"], "atoms_that_move_A": [["Cu", 2.4]], "Cu_at_the_top": {"height_A": 1.09, "neighbours_A": {"Si": [2.35], "Al": [2.38, 2.42, 2.48, 2.71, 2.96]}, "next_atom_beyond_those_A": 3.12, "Voronoi_volume_A3": 16.2}, "top_over_the_lowest_form_eV": {"r²SCAN": 1.24}}, {"hop": 2, "between_forms": ["one that isn't listed", "one that isn't listed"], "atoms_that_move_A": [["Cu", 2.44]], "Cu_at_the_top": {"height_A": 1.08, "neighbours_A": {"Al": [2.38, 2.42, 2.47, 2.48, 2.71, 2.95]}, "next_atom_beyond_those_A": 3.12, "Voronoi_volume_A3": 16.0}, "top_over_the_lowest_form_eV": {"r²SCAN": 1.25}}, {"hop": 3, "between_forms": ["one that isn't listed", "B"], "atoms_that_move_A": [["Cu", 4.22]], "Cu_at_the_top": {"height_A": 1.07, "neighbours_A": {"Al": [2.32, 2.35, 2.44, 2.57, 2.8], "Si": [2.48]}, "next_atom_beyond_those_A": 3.01, "Voronoi_volume_A3": 15.6}, "top_over_the_lowest_form_eV": {"r²SCAN": 1.31}}, {"hop": 4, "between_forms": ["C", "B"], "atoms_that_move_A": [["Si", 2.77], ["Al", 1.55], ["Al", 0.92]], "Si_at_the_top": {"height_A": 1.91, "neighbours_A": {"Cu": [2.34], "Al": [2.47, 2.48, 2.59, 2.61, 2.66]}, "next_atom_beyond_those_A": 2.98, "Voronoi_volume_A3": 16.4}, "top_over_its_two_ends_eV": {"r²SCAN": [0.37, 1.12]}, "top_over_the_lowest_form_eV": {"r²SCAN": 1.38}}], "lowest_route_along_[010]": {"hops_in_a_repeat": 9, "repeat_A": {"[010]": 3.0, "[-101]": 3.84}, "highest_hop": 4, "migration_barrier_eV": {"r²SCAN": 1.38, "PBEsol": 1.52, "RPBE": 1.2}}, "lowest_route_along_[-101]": {"hops_in_a_repeat": 9, "repeat_A": {"[010]": 3.0, "[-101]": 3.84}, "highest_hop": 4, "migration_barrier_eV": {"r²SCAN": 1.38, "PBEsol": 1.52, "RPBE": 1.2}}}], "result": {"in the perfect crystal": {"migration_barrier_eV": {"r²SCAN": 1.06, "PBEsol": 1.03, "RPBE": 0.89}}, "along [010]": {"migration_barrier_eV": {"r²SCAN": 1.38, "PBEsol": 1.52, "RPBE": 1.2}}, "along [-101]": {"migration_barrier_eV": {"r²SCAN": 1.38, "PBEsol": 1.52, "RPBE": 1.2}}, "segregation_energy_eV_negative_if_bound": {"r²SCAN": -0.03, "PBEsol": -0.03, "RPBE": -0.02}, "easiest_top_over_the_lowest_state_in_the_perfect_crystal_eV": {"r²SCAN": 1.36, "PBEsol": 1.5, "RPBE": 1.18}, "easiest_direction_less_the_perfect_crystal_eV": {"r²SCAN": 0.32, "PBEsol": 0.49, "RPBE": 0.31}, "agreement": "The methods agree on the sign. In r²SCAN, PBEsol and RPBE the migration barrier is higher along the boundary. They span 0.18 eV, or 37% of the largest.", "with_the_segregation_energy_counted": {"about": "That difference plus the segregation energy is the change in the activation energy of the flux that this defect carries, while it's dilute and in equilibrium with the perfect crystal. A strongly bound one soon fills its sites, and then gains less. Another defect may carry more.", "easiest_direction_less_the_perfect_crystal_eV": {"r²SCAN": 0.3, "PBEsol": 0.47, "RPBE": 0.29}, "agreement": "The methods agree on the sign. In r²SCAN, PBEsol and RPBE that flux has a higher activation energy along the boundary. They span 0.18 eV, or 38% of the largest."}, "log10_rates": {"about": "The common logarithm of (kT/h) exp(−E/kT), per second, with that migration barrier as E. The prefactor is assumed, and entropies and correlation are left out, so it may be off by a few powers of ten. It's for a defect that is already there.", "at_100_C": {"easiest direction": {"r²SCAN": -5.7, "PBEsol": -7.6, "RPBE": -3.3, "spread": 4.3}, "perfect crystal": {"r²SCAN": -1.4, "PBEsol": -1.0, "RPBE": 0.9, "spread": 2.3}}, "at_400_C": {"easiest direction": {"r²SCAN": 2.8, "PBEsol": 1.8, "RPBE": 4.2, "spread": 2.4}, "perfect crystal": {"r²SCAN": 5.2, "PBEsol": 5.4, "RPBE": 6.5, "spread": 1.3}}}}, "structures": {"of": "Si in place of Cu, with one Cu vacancy, at the boundary, relaxed in r²SCAN", "cell_A": [[9.0021, -3.8423, 0.0], [6.0014, 7.6847, 0.0], [0.0, 0.0, 26.5595]], "boundary_at_z_A": 13.28, "symbols": "Al Al Al Al Al Al Al Al Al Al Al Al Al Al Al Al Cu Cu Cu Cu Cu Cu Cu Cu Cu Cu Cu Cu Al Al Al Al Al Al Al Al Al Al Al Al Al Al Al Al Al Al Al Al Al Al Al Al Al Al Al Al Al Al Al Al Al Al Al Al Al Al Al Al Al Al Al Al Al Al Al Al Al Al Al Al Al Al Al Al Al Al Al Al Al Al Al Al Al Al Al Al Al Al Al Al Al Al Al Al Al Al Al Al Al Al Al Al Al Al Al Al Al Al Al Al Al Al Al Al Cu Cu Cu Cu Cu Cu Cu Cu Cu Cu Cu Cu Cu Cu Cu Cu Cu Cu Cu Cu Cu Cu Cu Cu Cu Cu Cu Cu Cu Cu Cu Cu Cu Cu Cu Cu Cu Cu Cu Cu Cu Cu Si", "lowest_form_A": [[1.08, 3.94, 0.0], [-2.0, 4.81, 0.0], [-0.94, 2.45, 1.57], [-0.94, 2.45, 24.99], [7.08, 3.94, 0.0], [4.01, 4.81, 0.0], [5.07, 2.45, 1.57], [5.07, 2.45, 24.99], [4.08, 7.78, 0.0], [1.0, 8.65, 0.0], [2.07, 6.29, 1.57], [2.07, 6.29, 24.99], [10.08, 7.78, 0.0], [7.01, 8.65, 0.0], [8.07, 6.29, 1.57], [8.07, 6.29, 24.99], [0.04, 6.2, 0.0], [-0.03, 0.06, 1.96], [-0.03, 0.06, 24.6], [6.04, 6.2, 0.0], [5.97, 0.06, 1.96], [5.97, 0.06, 24.6], [3.04, 10.04, 0.0], [2.97, 3.9, 1.96], [2.97, 3.9, 24.6], [9.04, 10.04, 0.0], [8.97, 3.9, 1.96], [8.97, 3.9, 24.6], [-0.9, 5.43, 2.37], [0.97, 3.93, 3.53], [-2.03, 3.1, 4.19], [-0.96, 5.45, 5.4], [2.03, 4.61, 6.06], [-2.05, 3.11, 7.26], [0.95, 2.26, 7.94], [2.1, 4.54, 9.12], [-0.99, 3.68, 9.81], [0.92, 2.25, 10.94], [0.99, 5.14, 11.79], [-1.05, 3.71, 13.32], [2.06, 2.82, 13.31], [0.94, 5.16, 14.85], [0.93, 2.23, 15.67], [-0.94, 3.75, 16.78], [2.07, 4.58, 17.46], [0.98, 2.24, 18.65], [-2.03, 3.09, 19.32], [2.06, 4.58, 20.51], [-0.95, 5.42, 21.18], [-2.04, 3.08, 22.38], [0.97, 3.92, 23.05], [-0.9, 5.43, 24.19], [5.1, 5.43, 2.36], [6.96, 3.92, 3.5], [3.94, 3.08, 4.17], [5.04, 5.44, 5.36], [8.02, 4.59, 6.05], [3.92, 3.08, 7.23], [6.87, 2.26, 7.88], [7.98, 4.65, 9.08], [5.02, 3.78, 9.74], [6.77, 2.23, 10.95], [7.03, 5.22, 11.68], [4.97, 3.71, 13.34], [8.16, 2.91, 13.08], [6.98, 5.2, 14.84], [6.98, 2.25, 15.52], [5.1, 3.71, 16.77], [8.07, 4.57, 17.44], [6.99, 2.24, 18.63], [3.98, 3.08, 19.32], [8.06, 4.57, 20.52], [5.05, 5.42, 21.19], [3.97, 3.08, 22.38], [6.97, 3.92, 23.05], [5.11, 5.42, 24.19], [2.1, 9.28, 2.37], [3.97, 7.77, 3.5], [0.95, 6.92, 4.17], [2.04, 9.28, 5.36], [5.04, 8.45, 6.05], [0.97, 6.97, 7.17], [3.92, 6.1, 7.91], [5.04, 8.44, 9.11], [2.08, 7.6, 9.76], [3.88, 6.08, 10.96], [3.93, 9.04, 11.75], [2.0, 7.56, 13.39], [5.09, 6.63, 13.29], [3.97, 9.05, 14.86], [3.93, 6.08, 15.66], [2.06, 7.59, 16.77], [5.07, 8.42, 17.46], [3.98, 6.08, 18.65], [0.98, 6.93, 19.3], [5.06, 8.42, 20.51], [2.05, 9.26, 21.19], [0.97, 6.92, 22.38], [3.97, 7.76, 23.05], [2.1, 9.27, 24.19], [8.09, 9.28, 2.38], [9.96, 7.76, 3.51], [6.96, 6.94, 4.18], [8.03, 9.28, 5.39], [11.04, 8.42, 6.04], [6.94, 6.94, 7.25], [9.95, 6.06, 7.91], [11.05, 8.4, 9.12], [8.04, 7.57, 9.81], [9.87, 5.97, 10.96], [9.96, 9.03, 11.74], [7.96, 7.54, 13.29], [11.0, 6.68, 13.28], [9.99, 9.06, 14.87], [9.92, 6.08, 15.64], [8.06, 7.58, 16.8], [11.08, 8.42, 17.46], [9.98, 6.07, 18.64], [6.97, 6.92, 19.33], [11.06, 8.42, 20.52], [8.06, 9.27, 21.19], [6.96, 6.92, 22.38], [9.97, 7.76, 23.06], [8.1, 9.27, 24.2], [-0.0, 1.6, 3.83], [-0.0, 3.12, 5.74], [-0.0, 4.68, 7.68], [-0.0, 1.46, 13.3], [0.06, 7.6, 15.19], [0.03, 6.08, 17.07], [0.02, 4.58, 18.97], [0.01, 3.08, 20.86], [0.0, 1.59, 22.74], [6.0, 1.59, 3.81], [5.97, 3.09, 5.69], [5.96, 4.61, 7.56], [5.96, 6.1, 9.48], [6.03, 7.63, 11.34], [6.02, 1.47, 13.28], [6.07, 7.6, 15.25], [6.03, 6.06, 17.1], [6.03, 4.57, 18.98], [6.02, 3.08, 20.86], [6.01, 1.58, 22.75], [3.0, 5.43, 3.81], [3.01, 6.94, 5.68], [3.0, 8.44, 7.56], [2.97, 9.91, 9.49], [3.04, 11.43, 11.34], [3.01, 5.29, 13.31], [3.06, 11.45, 15.23], [3.03, 9.92, 17.1], [3.02, 8.43, 18.98], [3.01, 6.92, 20.86], [3.01, 5.43, 22.74], [8.99, 5.43, 3.82], [8.99, 6.93, 5.7], [9.0, 8.41, 7.6], [9.02, 9.89, 9.48], [9.08, 11.43, 11.35], [9.0, 5.27, 13.24], [9.07, 11.44, 15.27], [9.04, 9.91, 17.11], [9.03, 8.42, 18.99], [9.01, 6.92, 20.86], [9.01, 5.43, 22.75], [-0.03, 6.16, 9.59]], "top_of_the_easiest_route_A": [[1.08, 3.94, 0.0], [-2.0, 4.81, 0.0], [-0.94, 2.45, 1.57], [-0.94, 2.45, 24.99], [7.08, 3.94, 0.0], [4.01, 4.81, 0.0], [5.07, 2.45, 1.57], [5.07, 2.45, 24.99], [4.08, 7.78, 0.0], [1.0, 8.65, 0.0], [2.07, 6.29, 1.57], [2.07, 6.29, 24.99], [10.08, 7.78, 0.0], [7.01, 8.65, 0.0], [8.07, 6.29, 1.57], [8.07, 6.29, 24.99], [0.04, 6.2, 0.0], [-0.03, 0.06, 1.96], [-0.03, 0.06, 24.6], [6.04, 6.2, 0.0], [5.97, 0.06, 1.96], [5.97, 0.06, 24.6], [3.04, 10.04, 0.0], [2.97, 3.9, 1.96], [2.97, 3.9, 24.6], [9.04, 10.04, 0.0], [8.97, 3.9, 1.96], [8.97, 3.9, 24.6], [-0.9, 5.43, 2.36], [0.96, 3.92, 3.51], [-2.05, 3.09, 4.17], [-0.97, 5.44, 5.37], [1.99, 4.62, 6.04], [-2.04, 3.1, 7.27], [0.92, 2.24, 7.9], [2.0, 4.6, 9.08], [-0.95, 3.82, 9.82], [0.91, 2.26, 10.97], [1.09, 5.29, 11.68], [-0.96, 3.76, 13.4], [2.19, 2.83, 13.29], [1.02, 5.18, 14.91], [0.99, 2.26, 15.65], [-0.89, 3.74, 16.81], [2.1, 4.59, 17.52], [1.0, 2.24, 18.67], [-2.0, 3.08, 19.34], [2.07, 4.58, 20.53], [-0.93, 5.43, 21.21], [-2.02, 3.09, 22.39], [0.98, 3.92, 23.06], [-0.89, 5.42, 24.2], [5.09, 5.43, 2.37], [6.96, 3.92, 3.49], [3.94, 3.08, 4.16], [5.02, 5.44, 5.36], [8.02, 4.58, 6.01], [3.88, 3.08, 7.12], [6.93, 2.25, 7.91], [8.07, 4.64, 8.89], [4.93, 3.66, 9.54], [6.82, 2.28, 10.93], [5.5, 4.73, 11.85], [5.15, 3.63, 14.12], [8.28, 2.8, 13.17], [7.14, 5.31, 14.9], [7.04, 2.24, 15.62], [5.11, 3.72, 16.86], [8.11, 4.59, 17.47], [7.02, 2.25, 18.66], [3.99, 3.09, 19.36], [8.08, 4.58, 20.52], [5.07, 5.43, 21.2], [3.98, 3.08, 22.39], [6.98, 3.93, 23.06], [5.11, 5.43, 24.2], [2.1, 9.27, 2.36], [3.96, 7.76, 3.5], [0.94, 6.92, 4.17], [2.03, 9.28, 5.36], [5.04, 8.43, 6.07], [0.92, 6.95, 7.24], [3.93, 6.11, 7.91], [5.05, 8.4, 9.14], [1.84, 7.76, 9.72], [3.7, 6.3, 10.8], [4.2, 9.26, 11.64], [2.14, 7.55, 13.65], [4.91, 7.09, 13.11], [4.12, 9.15, 14.92], [4.03, 6.12, 15.58], [2.13, 7.57, 16.79], [5.11, 8.42, 17.47], [4.02, 6.1, 18.65], [1.01, 6.93, 19.33], [5.08, 8.42, 20.53], [2.07, 9.26, 21.21], [0.98, 6.93, 22.39], [3.98, 7.77, 23.06], [2.11, 9.27, 24.2], [8.09, 9.28, 2.37], [9.96, 7.76, 3.49], [6.94, 6.92, 4.17], [8.02, 9.28, 5.35], [11.04, 8.41, 6.03], [6.94, 6.92, 7.26], [9.99, 6.14, 7.87], [11.01, 8.45, 9.1], [7.93, 7.65, 9.77], [9.9, 6.27, 10.97], [9.99, 9.1, 11.72], [8.11, 7.61, 13.5], [11.19, 6.62, 13.31], [10.0, 8.99, 14.94], [9.98, 6.09, 15.67], [8.1, 7.6, 16.79], [11.11, 8.43, 17.5], [10.01, 6.08, 18.66], [7.0, 6.93, 19.33], [11.08, 8.42, 20.53], [8.07, 9.27, 21.21], [6.98, 6.93, 22.39], [9.98, 7.76, 23.06], [8.11, 9.27, 24.2], [-0.02, 1.59, 3.82], [-0.02, 3.09, 5.7], [-0.03, 4.61, 7.6], [-0.06, 6.19, 9.56], [0.13, 1.52, 13.26], [0.12, 7.6, 15.25], [0.06, 6.09, 17.13], [0.04, 4.58, 19.0], [0.03, 3.08, 20.88], [0.01, 1.59, 22.76], [5.99, 1.59, 3.81], [5.98, 3.08, 5.69], [5.96, 4.62, 7.56], [5.98, 6.08, 9.61], [6.08, 1.5, 13.32], [6.11, 7.62, 15.19], [6.07, 6.1, 17.09], [6.05, 4.6, 18.99], [6.04, 3.08, 20.86], [6.02, 1.59, 22.76], [2.99, 5.44, 3.81], [2.98, 6.94, 5.69], [3.0, 8.46, 7.57], [2.99, 9.96, 9.5], [3.05, 11.52, 11.36], [3.19, 5.27, 13.27], [3.11, 11.46, 15.28], [3.07, 9.92, 17.13], [3.05, 8.43, 19.0], [3.04, 6.92, 20.87], [3.02, 5.43, 22.75], [8.99, 5.43, 3.8], [8.98, 6.93, 5.67], [8.98, 8.43, 7.55], [8.94, 9.92, 9.44], [9.08, 11.5, 11.27], [9.13, 5.28, 13.27], [9.05, 11.48, 15.33], [9.06, 9.92, 17.15], [9.04, 8.42, 19.01], [9.03, 6.92, 20.87], [9.02, 5.43, 22.75], [-1.08, 8.49, 11.37]]}, "notes_on_the_results": {"doubts": ["For Si in place of Cu, with one Cu vacancy, at the boundary: its route along [010] passes a form with an atom on another element's site, and such routes weren't sought systematically.", "For Si in place of Cu, with one Cu vacancy, at the boundary: its route along [-101] passes a form with an atom on another element's site, and such routes weren't sought systematically.", "For Si in place of Cu, with one Cu vacancy, in the perfect crystal: its route in any direction passes a form with an atom on another element's site, and such routes weren't sought systematically."]}, "run_times": ["search for forms and paths on the learned potential PET-MAD (167 atoms): 7,329 s on 16 vCPUs (AMD EPYC).", "r²SCAN relaxations of forms, paths and saddles in the DFT code, 8 runs (167 atoms): 8 to 153 s each on one H100.", "force constants on the learned potential PET-MAD, from which DFT's optimiser starts, 5 runs (167 atoms): 62 to 336 s each on 8 vCPUs (AMD EPYC, Intel Xeon).", "search for forms and paths on the learned potential PET-MAD, 11 runs (95 to 167 atoms): 2 to 1,218 s each on 8 vCPUs (AMD EPYC, Intel Xeon).", "r²SCAN single point, with a search for lower electronic states, in the DFT code, 7 runs (167 atoms): 29 to 41 s each on one H100.", "PBEsol stresses of the perfect crystal, for its lattice, in the DFT code (6 atoms): 51 s on 16 vCPUs (AMD EPYC).", "PBEsol single point, with a search for lower electronic states, in the DFT code, 2 runs (167 atoms): 18 to 22 s each on one H100.", "RPBE stresses of the perfect crystal, for its lattice, in the DFT code (6 atoms): 49 s on 16 vCPUs (AMD EPYC).", "RPBE single point, with a search for lower electronic states, in the DFT code, 2 runs (167 atoms): 19 to 22 s each on one H100.", "r²SCAN single point, with a search for lower electronic states, in the DFT code (168 atoms): 33 s on one H200.", "PBEsol single point, with a search for lower electronic states, in the DFT code (168 atoms): 17 s on one H200.", "RPBE single point, with a search for lower electronic states, in the DFT code (168 atoms): 19 s on one H200.", "r²SCAN relaxations of forms, paths and saddles in the DFT code, 9 runs (95 atoms): 108 to 342 s each on 8 vCPUs (AMD EPYC, AMD EPYC 9755, Intel Xeon 6975P-C).", "r²SCAN single point, with a search for lower electronic states, in the DFT code, 9 runs (95 to 96 atoms): 247 to 391 s each on 8 vCPUs (AMD EPYC, AMD EPYC 9755).", "PBEsol single point, with a search for lower electronic states, in the DFT code, 4 runs (95 to 96 atoms): 120 to 138 s each on 8 vCPUs (AMD EPYC, AMD EPYC 9755, Intel Xeon).", "RPBE single point, with a search for lower electronic states, in the DFT code, 4 runs (95 to 96 atoms): 129 to 258 s each on 8 vCPUs (AMD EPYC, AMD EPYC 9755, Intel Xeon)."]}